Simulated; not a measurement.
{"series": "Thermal ALD from MoF6 and HCOOH", "what_changes": "the film or its face", "about": "These values are gathered from the members' own records, and the series may have further members that aren't given here. A pair of members is compared in the methods that have both. The methods disagree on it if two put it in opposite orders, each by more than any stated margin, and it's otherwise too close to tell if one is within that margin. Signs are counted likewise. A percentage is null where the mean size is within the margin. Agreement between methods doesn't show that they're right.", "quantities": [{"quantity": "the width of the film's window of self-limited growth up to 400 °C, in K (25 for each temperature in it)", "methods_and_checks": ["Our own mean-field simulations of thermal ALD on one face of the film, every 25 °C from 50 to 650 °C, with rate constants from plane-wave DFT: rev-vdW-DF2's structures and vibrations, and each functional's single points. Doses are 10 Pa of the precursor for 2 s and 100 Pa of each co-reactant for 10 s. optB88-vdW is close kin to rev-vdW-DF2, and RPBE has no dispersion, which can give a molecule a false barrier to landing. The model has only the film's own surface and buries free carbon only where a quantity says so, so it can miss the decomposition that ends a real window. It assumes that by-products never return, so that an uphill cycle can run, that a dose of Si or B limits itself, and that just one layer of a compound film can react in a cycle, and mixes freely. It also assumes that H and a co-reactant's own species don't crowd the precursor's, though in DFT's layers they do. Many windows rest on that, so a note gives rev-vdW-DF2's value with shared crowding where it differs. Each cycle has its own list of steps, whose choice can change a carbon-bearing precursor's growth hundreds of times, and decide whether there is any. A full layer can jam, since a step's products need their whole size in it, which can give a false lack of growth. Growth can be very sensitive to those sizes: making one residue 7% smaller cut one cycle's a hundredfold, and giving fragments that differ only in H their own sizes, in place of one, moved some onsets by over 200 K, in several functionals alike. Growth counts as the film's where it's near its composition, the precursor doesn't go on depositing with its residues, and no one foreign solid stays favoured, with over one atom a nm² of its foreign elements on the face, through all the doses (in unlimited growth, the precursor's) of the last cycle, or of most of the last ones where they swing. One usually is after some dose, so a real film may be impure. Growth doesn't count as self-limited where a longer dose of the precursor, or of a co-reactant with Al or Zn, was found to raise the deposit steeply, to several layers. All four functionals put every checked deposition from a halide, a carbonyl or RuO4 too far uphill, by about half of its enthalpy's mean size, so a lack of growth, or etching, may be false even where they agree. This model missed our pass mark against published processes (70% of each outcome right, and temperatures within 50 K, better than guessing their median and 75% in order). So did an earlier version, whose cases guided its changes. It ran at its own doses, on flat faces, and is fitted to no case, but wasn't built blind to any. Growth counted, self-limited or not, at any temperature that the paper tried, unless one foreign solid stayed favoured. The figures are rev-vdW-DF2's. Its new cases are too few for a pass. Of 6 processes that grew the metal, it grew it in 3, but all of those are just old cases with one more dose. In 6 that grew an oxide or a nitride, it grew no metal, but nothing else either. For 7 precursors, its temperatures of decomposition were a mean 219 K from the published ones (42% of the absolute temperature; +162 K with its sign), or 120 K (23%; +40 K) if their carbon can become graphite, against 85 K for guessing their median. Many of the published ones are only upper bounds, and one is disputed. On the old cases, which are no test of the changes, it grew the metal in 19 of the 24 that did (RPBE in 4, and rev-vdW-DF2 in 2 if every adsorbate crowds every other), and wrongly in 3 of the 11 that didn't. It was off by 78 K (16%; +58 K) in 18 lowest reported temperatures of growth, against 47 K for guessing, and by 267 K (50%; +255 K) in 8 of decomposition, or 126 K (24%; +37 K) with graphite, against 86 K. Temperatures outside 50 to 650 °C count as those ends, and without graphite 9 of the 15 precursors didn't decompose below 650 °C. Most of the processes that grew the metal burn the ligands of Ru, Rh or Ir, and none confirms the model's growth from a chloride, or of a silicide or an aluminide. The model also missed our pass mark on published processes for Co, Cu, Ni, Pt, W and four nitrides, with no silicide or aluminide among them. They were listed beforehand, but the model was then changed after runs on closely related cycles, and a few weren't calculated. In rev-vdW-DF2 it grew the metal in 13 of 15 that did (7 if every adsorbate crowds every other, and 4 in RPBE), though two of those were only a Cu precursor's own decomposition. The count stayed at 13 until more of nitrogen's steps were added, which made it 14, but that came after these results had been seen, so the gain is no test. It grew the metal in just 2 of 12 more that had been set aside as poorer tests. It grew a conducting nitride in 2 of 10 that did, and only from 450 °C. Of 28 that gave an oxide, another nitride or nothing, it wrongly grew the conductor in 11 (4 with that crowding), and nothing in 14. With O₂ or O₃ as the only co-reactant, all 12 processes of Co, Cu, Ni and W really gave oxides, but it gave the metal in 7. It was off by a mean 122 K (23% of the absolute temperature; +89 K with its sign) in 11 lowest reported temperatures of growth, most of all on the nitrides, against 79 K for guessing their median. In 11 temperatures of decomposition, many only bounds and none on Cu or Ni, it was off by 264 K (51%; +264 K), or 135 K (26%; +84 K) with graphite, against 66 K. Those figures count as 650 °C the 2 that didn't grow below that, and the 7 that didn't decompose (1 with graphite)."], "members": [{"member": "Mo(110)", "note": "Near or below the simulated amounts of O*, DFT's layers rebuild the face or react, so their saturation is unsure, and a real face may go on reacting.", "rev-vdW-DF2": 0.0, "r²SCAN+rVV10": 0.0, "optB88-vdW": 0.0, "RPBE": 0.0}, {"member": "Mo(111)", "note": "MoO2 leaves as fast as its vapour pressure in the model allows at 625 to 650 °C in RPBE. That rate is an upper bound, and the pressure can be several powers of ten off, so any etching, onset or end of growth there is unsure. At 125 to 175 °C in rev-vdW-DF2; 150 °C in optB88-vdW the cycles don't settle, but swing, and their mean is given. Such swings need the model's uniform layer, and may not be real. Near or below the simulated amounts of F*, DFT's layers rebuild the face or react, so their saturation is unsure, and a real face may go on reacting.", "rev-vdW-DF2": 0.0, "r²SCAN+rVV10": 0.0, "optB88-vdW": 0.0, "RPBE": 0.0}, {"member": "Mo(321)", "note": "In the model all sites are alike, and each fragment and top has the best place that was found, so on this face every site can act as the step's edge, and the terraces have no paths of their own.", "rev-vdW-DF2": 0.0, "r²SCAN+rVV10": 0.0, "optB88-vdW": 0.0, "RPBE": 0.0}], "agreement": {"margin": 25.0, "all methods but RPBE": {"on_each_member's_sign": {"agree": 0, "disagree": 0, "too_close_to_tell": 3}, "on_each_pair's_order": {"agree": 0, "disagree": 0, "too_close_to_tell": 3}}, "all methods": {"on_each_member's_sign": {"agree": 0, "disagree": 0, "too_close_to_tell": 3}, "on_each_pair's_order": {"agree": 0, "disagree": 0, "too_close_to_tell": 3}}, "r²SCAN+rVV10 against rev-vdW-DF2": {"on_each_member's_sign": {"agree": 0, "disagree": 0, "too_close_to_tell": 3}, "on_each_pair's_order": {"agree": 0, "disagree": 0, "too_close_to_tell": 3}, "mean_difference": 0.0, "mean_absolute_difference_as_percent_of_the_mean_size": null, "mean_absolute_difference_in_changes_between_members_as_percent_of_their_mean_size": null}, "optB88-vdW against rev-vdW-DF2": {"on_each_member's_sign": {"agree": 0, "disagree": 0, "too_close_to_tell": 3}, "on_each_pair's_order": {"agree": 0, "disagree": 0, "too_close_to_tell": 3}, "mean_difference": 0.0, "mean_absolute_difference_as_percent_of_the_mean_size": null, "mean_absolute_difference_in_changes_between_members_as_percent_of_their_mean_size": null}, "RPBE against rev-vdW-DF2": {"on_each_member's_sign": {"agree": 0, "disagree": 0, "too_close_to_tell": 3}, "on_each_pair's_order": {"agree": 0, "disagree": 0, "too_close_to_tell": 3}, "mean_difference": 0.0, "mean_absolute_difference_as_percent_of_the_mean_size": null, "mean_absolute_difference_in_changes_between_members_as_percent_of_their_mean_size": null}}}]}